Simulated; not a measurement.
{"formula": "Ba5In2P6", "space_group": "Pbam", "property": "Bader charges", "method": {"name": "r²SCAN+rVV10, with Bader's analysis of the density", "program": "our DFT code", "known_error": "In our tests on over 100 crystals, our DFT code's and VASP's mean charges of an element differed by 0.01 e in the median, and by about 0.3 e at most, in perchlorates, where our DFT code's match a calculation with all the electrons."}, "notes": ["Sites are numbered by element in the order of the structure's list, and are given only where an element's atoms differ by 0.05 e or more.", "A Bader charge is not an oxidation state: in a salt it's usually smaller, and in an alloy it also counts how the atoms share the space.", "Our own script averages the atoms' charges, and gives any maximum of the density on a bond between two like atoms of a non-metal or metalloid to those atoms."], "caution": "The crystal's structure or ground state is in some doubt; see the notes after the results.", "values": {"mean_charges_e": {"Ba": 1.33, "In": 0.68, "P": -1.34}, "charges_of_unlike_sites_e": {"P1": -1.3, "P2": -1.14, "P3": -1.58}, "mean_basin_volumes_Å3": {"Ba": 27.4, "In": 23.0, "P": 34.3}}, "structure": {"cell": {"a": 12.493, "b": 14.143, "c": 4.399}, "sites": [["Ba", "2a", 0, 0, 0], ["Ba", "4g", 0.0818, 0.2588, 0], ["Ba", "4g", 0.1766, 0.5121, 0], ["In", "4h", 0.1773, 0.7132, 0.5], ["P", "4g", 0.1622, 0.8121, 0], ["P", "4h", 0.0088, 0.4208, 0.5], ["P", "4h", 0.158, 0.1041, 0.5]], "relaxed_in": "r²SCAN+rVV10", "starting_structure": "a guess, made by putting other elements into another crystal's structure, and relaxing or resizing it with learned potentials"}, "ground_state": {"method": "r²SCAN+rVV10", "program": "our DFT code", "energy_above_hull_meV_per_atom": 17, "magnetic_order": "none"}, "notes_on_the_results": {"notes": ["The remaining notes are on the crystal's structure and ground state.", "In r²SCAN+rVV10, a gap as narrow as this crystal's is often half the real one, or less."]}, "run_times": {"this_property": ["Our DFT code, r²SCAN+rVV10 single point with Bader charges (26 atoms, 48 k-points): 26 s on 16 vCPUs (AMD EPYC)."]}}